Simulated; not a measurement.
{"film": "amorphous In–Ga–Zn oxide (In:Ga:Zn = 5:1:6)", "defect": "one H in an oxygen vacancy", "series": "Single H atoms in oxygen vacancies in amorphous In–Ga–Zn oxide (In:Ga:Zn = 5:1:6), from site to site", "method": "Plane-wave PAW DFT in our DFT code, at the one k-point (¼, ¼, ¼) and at the film's own fixed lattice. r²SCAN found the structures, with the middle of a smooth cutoff at 330 eV in the searches and then at 540 eV. HSE06, DD-PBE0 and HISS are single points at those structures, at 510 eV. DD-PBE0 has 1/ε∞ = 0.256 of exact exchange, by the film's calculated ε∞, and HISS is a double range-separated hybrid. An even number of electrons was relaxed without spin, and then tested for a lower magnetic state in r²SCAN, but in the hybrids only at saddles with a narrow gap. \"HSE06, relaxed\" is no single point, but has each structure converged again in HSE06. At each charge DFT relaxed starting structures about the site, and for a full shell that stayed there a learned potential proposed more. The lowest form at the site was taken, which needn't be the lowest in the cell. Where hops were searched, it then settled, step by step, into any lower minimum that it reaches with its electrons kept, either over less than 0.2 eV or, if that minimum is no hop away, by a way no higher than its lowest hop. Values are for the settled form unless they say otherwise. Only forms with the H on metal were searched, and a hydroxyl beside trapped electrons may lie lower. Further electrons count as the defect's if a metal within 4.2 Å of the H has a good share of them, so their trap may be a new bond beside it. Some starts at −1 moved metals or an O by 1 to 3 Å to make room for one, and how fast such a form arises is unknown. The learned potential followed up only the first round of those starts, and only where that gave a new or lower form. A hop moves an O or H by over 1.5 Å to another site, or changes what an H is bonded to. It keeps any trapped electrons at every minimum and saddle on its way, and in r²SCAN has a barrier back of at least 0.15 eV. Its barrier is r²SCAN's highest saddle over the start, with no zero-point energy or correction for images. Where it has several, those within 0.1 eV of that one were tested too, and some lower ones, as where its prefactor is large. Its rate adds the waiting time over any of them that lengthens the wait by a quarter or more in some method. An untested one may still be the slowest. A rate is along that one way, and counts no time in any minimum but the start. A hop's end may fall further. A single hop may be undone, so these aren't the activation energies of diffusion. Climbing-image nudged elastic bands (NEBs) ran towards the likeliest neighbouring minima. A saddle was sought at each hump, and any that converged was relaxed down both sides, until saddles, or NEBs with no hump, joined the two ends, or a few rounds had run. The lowest hops found are given, with each sort of end in turn. Rates are from harmonic transition-state theory with quantum modes and no thermal expansion, times Skodje and Truhlar's tunnelling factor for a parabolic barrier. A prefactor is one saddle's rate divided by exp(−barrier/kT), so it includes the zero-point energy, which the barrier leaves out. Every method's rate has r²SCAN's prefactor, in which any other mode within 15 cm⁻¹ of zero counts as 15. The modes are the whole cell's, at the lower cutoff. Structures and charges are r²SCAN's. In, Ga and Zn count as bonded to O within 2.65, 2.35 and 2.5 Å, and to H within 2.45, 2.2 and 2.25. A bond to O is broken or made if it passes that by 0.15 Å on both sides. Coordinates are in Å from the O, the vacant site, the H or the middle of two H.", "film's_making": "The film is modelled by 7 cubic, periodic and stoichiometric cells of 162 atoms, with no surface and no hydrogen of their own. A learned potential cooled each from a melt, at 10 K/ps from 1,900 to 700 K, at no pressure. 1 more of this film's cells was dropped for beginning to crystallise. r²SCAN relaxed the cells to zero pressure, though a cube keeps a shear stress of about 1 GPa, and aged them: it put a vacancy (neutral, and +2) or a proton at each O, or a hydride beside each metal atom, relaxed, undid that and relaxed again, and kept any form that was over 0.04 eV lower with no O–O or metal–metal bond. A wider search can still find lower ones. A sputtered or ALD film isn't made so, and its structure may differ.", "known_errors": "At 34 sites r²SCAN's search was repeated with twice the effort and another seed. Of their 50 lowest barriers, 37 stayed within 0.05 eV. The rest moved by a median of 24%, and three several-fold, mostly as the defect began in another form. At the full cutoff and with opposite finite differences, 12 hops' r²SCAN prefactors moved by 0.08 of a decade (root mean square; 20%), but the harmonic approximation itself wasn't tested. Converged again in cells eight times as large, in r²SCAN at the lower cutoff, 61 barriers moved by 0.10 eV (root mean square; 12% of their mean), and most where the defect rearranges the film widely. Nine more had saddles whose filled level lay over r²SCAN's conduction edge or within 0.3 eV of it, and at least four of those ionised. Even with their electrons kept at the defect, the nine fell by 25% on average (17% in HSE06 at those structures), and two by over 75%. At the same structures, 31 r²SCAN barriers differed in VASP by 0.05 eV (root mean square; 6%). Against the RPA at the same structures, 36 barriers of defects with H were on average 12% lower in r²SCAN, and 7 to 8% in HSE06 and DD-PBE0, while HISS's scattered by 12%. For 24 of bare vacancies, the root mean square difference was 5% in HSE06 and DD-PBE0, 10% in r²SCAN and 14% in HISS.", "lab_check": "We found no measured barrier or rate that is known to be this defect's, so these values are unchecked. Models of films' anneals and transistors' drift that were built on like calculations have missed their tests against measurements.", "cell": {"atoms": "In30 Ga6 Zn36 O90", "side_Å": 12.75, "film's_density_g/cm³": 6.14}, "site": "cell 6, site 133 (In3), an O that was chosen at random, apart from its cell's others", "charges": [{"charge": "+1", "start": {"vacant_O_site_in_the_perfect_film": {"its_metals_(and_how_many_O_each_has)": "In at 2.09 Å (6 O), In at 2.10 Å (6 O), In at 2.23 Å (6 O)", "Bader_charge_e": -1.29, "electron's_potential_energy_over_the_mean_at_O_eV": 0.65}, "hydrogen_is": "H on metal", "hydrogen": [{"nearest_O_Å": 2.714, "its_metals": "In at 1.96 Å (5 O), In at 2.01 Å (5 O)", "Bader_charge_e": -0.46}]}, "search": "36 relaxations at neighbouring places, 28 NEBs and 30 saddles", "ionising": "It can give electrons to the conduction band, as it becomes a hydroxyl. In r²SCAN the lowest such way found has its top 1.50 eV over the start. That is only an upper bound, and has no rate, since the band lies well over its true edge at this k-point.", "hops": [{"hop": "from H on metal to a hydroxyl", "saddles_on_the_way": 1, "H_moves_Å": [2.45], "film's_change": {"furthest_move": "Zn by 0.71 Å", "move_over_0.5_Å": "1 Zn", "bonds_broken": "1 Zn–O"}, "saddle": {"its_unstable_mode_moves_most": "H", "hydrogen": [{"nearest_O_Å": 1.446, "next_O_Å": 2.65, "between_those_O_Å": 3.14, "nearest_O's_metals": "Zn at 2.00 Å (5 O), In at 2.17 Å (6 O), In at 2.18 Å (5 O)", "its_metals": "In at 2.02 Å (5 O), In at 2.37 Å (5 O)", "Bader_charge_e": -0.03}], "atoms_within_3.5_Å_of_the_moving_H_xyz": "H 0.00 0.00 0.00; O -0.56 1.32 -0.18; In -0.11 -1.94 -0.56; In 1.95 0.26 -1.32; O -2.34 -1.25 0.12; In -2.40 0.56 -1.03; O 2.67 1.07 0.42; O 0.97 -1.18 -2.48; Zn -1.23 2.40 1.36; O 0.87 1.42 -2.71; O -1.84 0.63 2.63; O -1.76 -0.39 -2.80; O 2.97 -1.52 0.02; In -0.16 2.98 -1.53; In 0.12 0.57 3.41", "imaginary_wavenumber_cm⁻¹": 1286}, "end": {"hydrogen_is": "a hydroxyl", "hydrogen": [{"nearest_O_Å": 0.971, "next_O_Å": 2.53, "between_those_O_Å": 3.24, "nearest_O's_metals": "Zn at 2.12 Å (4 O), In at 2.20 Å (5 O), In at 2.21 Å (6 O)", "Bader_charge_e": 0.55}], "trapped_electrons": {"of_the_highest_filled_level": "In with 5 O has 17% (and gains 0.58 e), In with 4 O has 16% (and gains 0.48 e)", "closest_of_those_metals": "In–In at 3.21 Å, against 3.57 in the perfect film"}}, "end_over_the_start_eV": {"r²SCAN": 0.21, "HSE06": 0.11, "DD-PBE0": 0.12, "HISS": 0.23}, "barrier_eV": {"r²SCAN": 1.16, "HSE06": 1.16, "DD-PBE0": 1.18, "HISS": 1.36, "HSE06, relaxed": 1.14}, "barrier's_range_across_methods": {"eV": 0.22, "percent_of_their_mean": 18}, "zero-point_change_eV": -0.06, "rates": {"100 °C": {"prefactor_THz": 430.0, "log10_of_the_rate_per_second": {"r²SCAN": -1.0, "HSE06": -1.0, "DD-PBE0": -1.3, "HISS": -3.7, "HSE06, relaxed": -0.7}, "range_in_decades": 3.0, "H's_rate_over_D's": 3.5}, "250 °C": {"prefactor_THz": 150.0, "log10_of_the_rate_per_second": {"r²SCAN": 3.0, "HSE06": 3.0, "DD-PBE0": 2.8, "HISS": 1.1, "HSE06, relaxed": 3.2}, "range_in_decades": 2.1, "H's_rate_over_D's": 2.0}, "400 °C": {"prefactor_THz": 110.0, "log10_of_the_rate_per_second": {"r²SCAN": 5.3, "HSE06": 5.4, "DD-PBE0": 5.2, "HISS": 3.9, "HSE06, relaxed": 5.5}, "range_in_decades": 1.6, "H's_rate_over_D's": 1.7}}, "notes": ["At the end, relaxing in HSE06 led to another structure, with a move of 0.5 Å, so that has no value."]}, {"hop": "from H on metal to a hydroxyl", "saddles_on_the_way": 1, "H_moves_Å": [2.65], "film's_change": {"furthest_move": "O by 0.56 Å", "move_over_0.5_Å": "1 O", "bonds_broken": "1 Ga–O", "bonds_made": "1 In–O"}, "saddle": {"its_unstable_mode_moves_most": "H", "hydrogen": [{"nearest_O_Å": 1.393, "next_O_Å": 2.55, "between_those_O_Å": 2.82, "nearest_O's_metals": "In at 2.04 Å (4 O), In at 2.14 Å (6 O), In at 2.33 Å (6 O)", "its_metals": "In at 1.93 Å (5 O), In at 2.24 Å (4 O)", "Bader_charge_e": -0.05}], "atoms_within_3.5_Å_of_the_moving_H_xyz": "H 0.00 0.00 0.00; O 1.38 -0.18 -0.06; In -1.68 -0.57 -0.75; In 1.13 0.17 1.93; In 0.18 1.96 -1.48; O -0.17 -2.17 -1.33; O 1.06 2.42 0.30; O -0.64 0.36 -2.60; In 1.76 -2.27 -0.39; In 2.96 1.53 -0.16; O -2.55 -2.21 0.65", "imaginary_wavenumber_cm⁻¹": 1343}, "end": {"hydrogen_is": "a hydroxyl", "hydrogen": [{"nearest_O_Å": 0.985, "next_O_Å": 1.84, "between_those_O_Å": 2.82, "nearest_O's_metals": "In at 2.16 Å (6 O), In at 2.17 Å (4 O), In at 2.23 Å (6 O)", "Bader_charge_e": 0.58}], "trapped_electrons": {"of_the_highest_filled_level": "In with 4 O has 25% (and gains 0.69 e), In with 5 O has 14% (and gains 0.36 e)", "closest_of_those_metals": "In–In at 3.09 Å, against 3.57 in the perfect film"}}, "end_over_the_start_eV": {"r²SCAN": 0.11, "HSE06": 0.04, "DD-PBE0": 0.05, "HISS": 0.15, "HSE06, relaxed": 0.02}, "barrier_eV": {"r²SCAN": 1.32, "HSE06": 1.38, "DD-PBE0": 1.4, "HISS": 1.62, "HSE06, relaxed": 1.37}, "barrier's_range_across_methods": {"eV": 0.3, "percent_of_their_mean": 21}, "zero-point_change_eV": -0.05, "rates": {"100 °C": {"prefactor_THz": 250.0, "log10_of_the_rate_per_second": {"r²SCAN": -3.4, "HSE06": -4.2, "DD-PBE0": -4.6, "HISS": -7.5, "HSE06, relaxed": -4.1}, "range_in_decades": 4.1, "H's_rate_over_D's": 3.9}, "250 °C": {"prefactor_THz": 80.0, "log10_of_the_rate_per_second": {"r²SCAN": 1.2, "HSE06": 0.6, "DD-PBE0": 0.4, "HISS": -1.7, "HSE06, relaxed": 0.7}, "range_in_decades": 2.9, "H's_rate_over_D's": 2.0}, "400 °C": {"prefactor_THz": 55.0, "log10_of_the_rate_per_second": {"r²SCAN": 3.9, "HSE06": 3.4, "DD-PBE0": 3.2, "HISS": 1.6, "HSE06, relaxed": 3.5}, "range_in_decades": 2.3, "H's_rate_over_D's": 1.7}}}, {"hop": "from H on metal to a hydroxyl", "saddles_on_the_way": 1, "H_moves_Å": [2.14], "film's_change": {"furthest_move": "In by 0.35 Å", "bonds_broken": "1 In–O"}, "saddle": {"its_unstable_mode_moves_most": "H", "hydrogen": [{"nearest_O_Å": 1.522, "its_metals": "In at 1.79 Å (4 O)", "Bader_charge_e": 0.0}], "atoms_within_3.5_Å_of_the_moving_H_xyz": "H 0.00 0.00 0.00; O -1.51 -0.08 -0.20; In 1.00 -1.05 -1.05; O 0.32 2.52 -0.70; In -1.49 1.67 -1.46; O -0.15 -2.63 0.50; In -2.29 0.12 1.70; O -0.99 1.70 2.21; O -0.61 -1.98 -2.18; In -2.03 -2.29 -0.53; O 1.87 -0.06 -2.83; O -0.91 0.69 -3.23", "imaginary_wavenumber_cm⁻¹": 1137}, "end": {"hydrogen_is": "a hydroxyl", "hydrogen": [{"nearest_O_Å": 0.979, "next_O_Å": 2.53, "between_those_O_Å": 2.89, "nearest_O's_metals": "In at 2.15 Å (5 O), In at 2.23 Å (6 O), In at 2.51 Å (6 O)", "Bader_charge_e": 0.53}], "trapped_electrons": {"of_the_highest_filled_level": "In with 4 O has 21% (and gains 0.76 e), In with 5 O has 10% (and gains 0.30 e)", "closest_of_those_metals": "In–In at 3.29 Å, against 3.57 in the perfect film"}}, "end_over_the_start_eV": {"r²SCAN": 0.51, "HSE06": 0.43, "DD-PBE0": 0.46, "HISS": 0.63, "HSE06, relaxed": 0.42}, "barrier_eV": {"r²SCAN": 1.47, "HSE06": 1.51, "DD-PBE0": 1.53, "HISS": 1.7, "HSE06, relaxed": 1.49}, "barrier's_range_across_methods": {"eV": 0.24, "percent_of_their_mean": 15}, "zero-point_change_eV": -0.03, "rates": {"100 °C": {"prefactor_THz": 89.0, "log10_of_the_rate_per_second": {"r²SCAN": -5.9, "HSE06": -6.4, "DD-PBE0": -6.7, "HISS": -9.1, "HSE06, relaxed": -6.2}, "range_in_decades": 3.2, "H's_rate_over_D's": 2.3}, "250 °C": {"prefactor_THz": 51.0, "log10_of_the_rate_per_second": {"r²SCAN": -0.4, "HSE06": -0.8, "DD-PBE0": -1.0, "HISS": -2.7, "HSE06, relaxed": -0.7}, "range_in_decades": 2.3, "H's_rate_over_D's": 1.7}, "400 °C": {"prefactor_THz": 42.0, "log10_of_the_rate_per_second": {"r²SCAN": 2.6, "HSE06": 2.4, "DD-PBE0": 2.2, "HISS": 0.9, "HSE06, relaxed": 2.5}, "range_in_decades": 1.8, "H's_rate_over_D's": 1.5}}}]}], "note_on_the_runs": "A run of rough relaxations has up to four, with the time of all and the steps of the longest.", "run_times": ["rough r²SCAN relaxations of a search, in our DFT code, 9 runs (162 atoms): 303 to 650 s each on 8 vCPUs (AMD EPYC).", "rough r²SCAN bands, with their saddles and descents, in our DFT code, 28 runs (162 atoms): 121 to 2,376 s each on 8 vCPUs (AMD EPYC).", "r²SCAN saddle search and single point, in our DFT code, 4 runs (162 atoms): 248 to 315 s each on 8 vCPUs (AMD EPYC).", "single points in HSE06, DD-PBE0, HISS, with the search for lower states, in our DFT code, 6 runs (162 atoms): 36 to 105 s each on one H200.", "HSE06 saddle search and single point, in our DFT code, 3 runs (162 atoms): 28 to 55 s each on one H200.", "r²SCAN relaxation and single point, in our DFT code, 3 runs (162 atoms): 148 to 343 s each on 8 vCPUs (AMD EPYC).", "HSE06 relaxation and single point, in our DFT code, 3 runs (162 atoms): 22 to 23 s each on one H200.", "the whole cell's rough r²SCAN force constants, by finite differences, in our DFT code, 4 runs (162 atoms): 150 to 155 s each on one H200."]}